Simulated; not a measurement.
{"property": "how strain changes a point defect's energies", "host": "α-quartz", "formula": "SiO2", "defect": "Zr on a site of Si paired with an interstitial F", "symbol": "Zr_Si–F_i", "method": "Plane-wave PAW DFT, in a supercell of 144 sites with one k-point away from Γ, Gaussian smearing of 0.01 eV and no symmetry, at 0 K and without vibrations, dispersion or spin–orbit coupling. Each charge starts from its own lowest site, structure and spin, which a search of many sites, rebonded shapes and random moves had found in r²SCAN and HSE06, without strain and with an older build. HSE06 relaxed the atoms to 0.005 eV/Å without strain, and to 0.01 at each strain of the series. DD-r²SCAN and r²SCAN each moved the atoms again, without strain. Each method has its own lattice and elastic constants, and its cutoff's middle is 510 eV in HSE06, 570 eV in DD-r²SCAN and 570 eV in r²SCAN. DD-r²SCAN is a dielectric-dependent global hybrid on r²SCAN, whose 41.7% of exact exchange is the inverse of r²SCAN's optical permittivity. G₀W₀ gives only the slope of the host's gap, on r²SCAN's orbitals and lattice and among 4×4×2 k-points, and warned that its gap or screening isn't converged. Each relaxed cell was searched for lower electronic states, with an open shell's net spin held. A strained one starts from the unstrained structure and magnetic order, so another form may come lower under strain. Dipoles come from the stress less the perfect supercell's, averaged over the defect's own symmetry. Charged formation energies have Kumagai and Oba's correction, with r²SCAN's static permittivity and its slope in the strain. Their dipoles take the band edge's own slope, in place of the program's estimated offset.", "known_error": "Against measurements, and as a share of their mean size, HSE06 missed the volumes of 12 dopants in Si, Ge, GaAs and diamond by 20% on average, the pressure shifts of 16 levels in Si, Ge, GaAs and InP by 19%, and the traceless dipoles of 6 defects in Si and diamond by 26%, with every clear sign right. Most of those levels' shifts are largely the band's own. No other host was checked, and so no oxide or nitride.", "definitions": "Strain and stress are positive in tension. The conventional cell's a lies along x and its b in the plane of x and y, and tensors are listed as xx, yy, zz, yz, xz and xy. The elastic dipole is minus the formation energy's slope in the strain, with the atoms' chemical potentials fixed. The relaxation volume is that energy's slope in the pressure, where 1 Å³ is 6.24 meV/GPa. It's the crystal's change of volume at a fixed number of sites. An atom's listed neighbours are only its nearest, and may leave out bonds that are over about a tenth longer. A charged defect's values depend on where its electrons go, and have the Fermi level tied to the valence band's top unless they name the conduction band. Where a strain splits either edge, dipoles and slopes take its mean, while the series takes the highest valence state and the lowest conduction one. Under biaxial strain the crystal is a film on the named plane with a free face, and under uniaxial stress a bar along the named direction with free sides, both by linear elasticity. Slopes are for the printed orientation under each equivalent plane or direction. The series takes at each sign the one that lowers the energy most, as if the defect could turn. Each charge is oriented and turned by itself, so the difference of two charges' printed slopes needn't be a level's. The values hold only for the printed form and its copies under the host's symmetry. Any form on an unlike site or along an unlike bond wasn't strained, though it can lie close in energy and have slopes of the other sign.", "notes": ["In this host relaxation volumes, and the slopes that follow from them, can depend on the supercell's size. In r²SCAN a larger supercell changed 5 of 14 tested states' relaxation volumes in this host by 12 to 26%.", "A charged state's volume from the pressure series' energies is rough in this host. A level that involves a strongly relaxed state can depend on the cell. ", "By the search it can also take the charge +1, at which it wasn't strained.", "All the methods share a supercell and k-point that needn't have the host's symmetry. Where an unpaired electron has nearly equal orbitals to choose from, that can pick one or turn the dipole.", "The series has no value for the charge -1 at a volume change of +1.5%, a biaxial strain of +1%, a biaxial strain of +2% and a uniaxial strain of +1%, since the whole supercell distorted, so the strained host may not be stable around it."], "host_crystal": {"space_group": "P3_221", "a_b_c_Å": {"HSE06": [4.982, 4.982, 5.467], "DD-r²SCAN": [4.904, 4.904, 5.392], "r²SCAN": [4.919, 4.919, 5.416]}, "volume_per_atom_Å3": {"HSE06": 13.06, "DD-r²SCAN": 12.48, "r²SCAN": 12.61}, "bulk_modulus_GPa": {"HSE06": 32, "DD-r²SCAN": 36, "r²SCAN": 38}, "elastic_constants_in_HSE06_GPa": {"C11": 87, "C12": -3, "C13": 7, "C14": 20, "C24": -20, "C33": 94, "C44": 55, "C56": 20, "C66": 45}, "band_gap_eV": {"HSE06": 7.7, "DD-r²SCAN": 10.63, "r²SCAN": 6.61}, "gap_under_pressure_meV_per_GPa": {"HSE06": 105.0, "DD-r²SCAN": 129.0, "r²SCAN": 93.1, "G₀W₀": 77.2}, "dipole_to_add_per_unit_charge_for_the_conduction_band_in_HSE06_eV": [3.5, 3.5, 3.0, 0.0, 0.0, 0.0]}, "states": [{"charge": 0, "net_spin_μB": 1, "structure_in_HSE06": {"point_group_within_0.04_Å": "1", "in_words": "One Zr has 3 O at 1.92 to 1.93 Å, 1 F at 2.07 Å and 1 O at 2.16 Å, and lies 0.21 Å from a site of Si, which in the perfect crystal has 4 neighbours at a mean 1.61 Å. One F lies between the sites, with 1 O at 2.04 Å, 1 Zr at 2.07 Å and 1 Si at 2.37 Å. One O lies between the sites, with 1 Si at 1.67 Å and 1 Zr at 2.16 Å. A site of O, which in the perfect crystal has 2 neighbours at a mean 1.61 Å, is empty, with 1 Zr at 1.43 Å and 1 Si at 1.95 Å from its middle. The host's other largest moves are O by 0.53 Å, O by 0.37 Å, Si by 0.36 Å and O by 0.32 Å. The largest moments, in μB, are 0.69 on O and 0.23 on F.", "nearest_atoms_Å": ["Zr -1.24 0.09 0.38", "O 0.35 -0.73 -0.82", "F 0.73 0.68 0.60", "Si 1.34 0.33 -1.67", "O -2.04 -1.48 1.12", "O -2.48 0.62 -1.00", "O -1.47 1.46 1.72", "O 1.44 -0.58 -2.99", "O 2.76 0.55 -0.97"]}, "Bader_charges_and_volumes_in_HSE06": "Zr +2.73 e and 11.4 Å³; F -0.65 e and 12.5 Å³; O -0.98 e and 15.3 Å³; the perfect host's O -1.68 e and 18.2 Å³; the perfect host's Si +3.35 e and 2.7 Å³", "elastic_dipole_eV": {"HSE06": [6.1, 3.7, 7.1, 3.6, -3.5, 2.0], "DD-r²SCAN": [7.1, 4.6, 7.8, 4.1, -3.5, 2.8], "r²SCAN": [7.1, 5.7, 8.7, 3.5, -3.2, 2.4]}, "relaxation_volume_Å3": {"HSE06": 27.7, "DD-r²SCAN": 28.4, "r²SCAN": 29.6}, "slopes_of_the_formation_energy": {"meV_per_%_of_biaxial_strain": {"(0 0 1)": {"HSE06": -87, "DD-r²SCAN": -104, "r²SCAN": -108}}, "meV_per_%_of_strain_under_uniaxial_stress": {"[1 0 0]": {"HSE06": -41, "DD-r²SCAN": -42, "r²SCAN": -41}, "[1 1 0]": {"HSE06": -72, "DD-r²SCAN": -87, "r²SCAN": -82}, "[0 1 0]": {"HSE06": -13, "DD-r²SCAN": -5, "r²SCAN": -13}}}}, {"charge": -1, "net_spin_μB": 0, "structure_in_HSE06": {"point_group_within_0.1_Å": "1", "in_words": "One Zr has 4 O at 1.96 to 2.00 Å and 1 F at 2.00 Å, and lies 0.31 Å from a site of Si, which in the perfect crystal has 4 neighbours at a mean 1.61 Å. One F lies between the sites, with 1 Zr at 2.00 Å. One O lies between the sites, with 1 Si at 1.59 Å and 1 Zr at 2.00 Å. A site of O, which in the perfect crystal has 2 neighbours at a mean 1.61 Å, is empty, with 1 Zr at 1.39 Å and 1 Si at 1.88 Å from its middle. The host's other largest moves are O by 0.52 Å, O by 0.51 Å, O by 0.45 Å and Si by 0.34 Å.", "nearest_atoms_Å": ["Zr 0.54 -0.74 -0.62", "O -0.37 1.03 -0.38", "F 0.04 -0.81 1.32", "Si -0.37 1.84 0.99", "O 2.15 -1.63 0.10", "O -0.56 -2.11 -1.49", "O 1.61 -0.04 -2.16", "O -0.90 3.31 0.52"]}, "Bader_charges_and_volumes_in_HSE06": "Zr +2.76 e and 11.0 Å³; F -0.79 e and 13.7 Å³; O -1.53 e and 16.7 Å³", "elastic_dipole_eV": {"HSE06": [8.0, 16.6, 4.3, -0.2, 0.4, -2.5], "DD-r²SCAN": [8.8, 16.7, 4.7, -0.3, 0.3, -2.5], "r²SCAN": [8.9, 16.2, 5.1, -0.1, 0.4, -2.0]}, "relaxation_volume_Å3": {"HSE06": 50.2, "DD-r²SCAN": 46.6, "r²SCAN": 44.1}, "relaxation_volume_with_the_Fermi_level_at_the_conduction_band_Å3": {"HSE06": 33.4, "DD-r²SCAN": 25.9, "r²SCAN": 29.2}, "slopes_of_the_formation_energy": {"meV_per_%_of_biaxial_strain": {"(0 0 1)": {"HSE06": -240, "DD-r²SCAN": -247, "r²SCAN": -239}}, "meV_per_%_of_strain_under_uniaxial_stress": {"[1 0 0]": {"HSE06": -71, "DD-r²SCAN": -61, "r²SCAN": -57}, "[1 1 0]": {"HSE06": -113, "DD-r²SCAN": -102, "r²SCAN": -99}, "[0 1 0]": {"HSE06": -161, "DD-r²SCAN": -154, "r²SCAN": -142}}}}], "levels": [{"transition": "(0/-1)", "above_the_valence_band_eV": {"HSE06": 1.8, "DD-r²SCAN": 3.6, "r²SCAN": 1.2}, "growth_of_its_distance_from_the_valence_band_meV_per_GPa": {"HSE06": 141, "DD-r²SCAN": 114, "r²SCAN": 90}, "growth_of_its_distance_from_the_conduction_band_meV_per_GPa": {"HSE06": -36, "DD-r²SCAN": 15, "r²SCAN": 3}}], "agreement_of_the_methods": "Each of the defect's volumes and slopes has 3 methods. Of the 13 that aren't close to zero, they differ on the sign of 1 (the shift of (0/-1) from the conduction band), and their range is a median 17% of the largest size. They agree on the order of the charges' volumes.", "series_in_HSE06": {"hydrostatic_pressure": {"volume_change_%": [-1.5, 0.0, 1.5], "pressure_GPa": [0.52, 0.0, -0.45], "band_gap_eV": [7.754, 7.702, 7.649], "charge_0": {"change_in_formation_energy_meV": [87, 0, -76], "mean_distance_from_Zr_to_its_3_nearest_O_Å": [1.923, 1.924, 1.924], "mean_distance_from_F_to_its_1_nearest_O_Å": [2.04, 2.041, 2.04]}, "charge_-1": {"change_in_formation_energy_meV": [151, 0, null], "mean_distance_from_Zr_to_its_4_nearest_O_Å": [1.985, 1.986, null], "mean_distance_from_F_to_its_1_nearest_Zr_Å": [1.997, 1.997, null]}, "(0/-1)_above_the_valence_band_eV": [1.859, null]}, "biaxial_strain_on_(0 0 1)": {"strain_%": [-2.0, -1.0, 0.0, 1.0, 2.0], "stress_GPa": [-1.82, -0.88, 0.0, 0.78, 1.53], "volume_change_per_unit_strain": 1.85, "band_gap_eV": [7.834, 7.768, 7.702, 7.633, 7.55], "rise_of_the_valence_top_beyond_its_mean_slope_meV": [-1, -1, 0, 4, 21], "charge_0": {"change_in_formation_energy_meV": [198, 93, 0, -78, -138], "mean_distance_from_Zr_to_its_3_nearest_O_Å": [1.924, 1.924, 1.924, 1.924, 1.923], "mean_distance_from_F_to_its_1_nearest_O_Å": [2.046, 2.044, 2.041, 2.038, 2.032]}, "charge_-1": {"change_in_formation_energy_meV": [475, 237, 0, null, null], "mean_distance_from_Zr_to_its_4_nearest_O_Å": [1.983, 1.985, 1.986, null, null], "mean_distance_from_F_to_its_1_nearest_Zr_Å": [2.001, 1.998, 1.997, null, null]}, "(0/-1)_above_the_valence_band_eV": [null, null]}, "uniaxial_stress_along_[1 0 0]_unless_another_is_named": {"strain_%": [-1.0, 0.0, 1.0], "stress_GPa": [-0.8, 0.0, 0.8], "volume_change_per_unit_strain": 0.89, "band_gap_eV": [7.733, 7.702, 7.657], "rise_of_the_valence_top_beyond_its_mean_slope_meV": [0, 0, 13], "charge_0": {"direction": ["[0 1 0]", null, "[1 1 0]"], "change_in_formation_energy_meV": [12, 0, -69], "mean_distance_from_Zr_to_its_3_nearest_O_Å": [1.924, 1.924, 1.924], "mean_distance_from_F_to_its_1_nearest_O_Å": [2.039, 2.041, 2.041]}, "charge_-1": {"change_in_formation_energy_meV": [71, 0, null], "mean_distance_from_Zr_to_its_4_nearest_O_Å": [1.986, 1.986, null], "mean_distance_from_F_to_its_1_nearest_Zr_Å": [1.998, 1.997, null]}, "(0/-1)_above_the_valence_band_eV": [null]}}, "run_times": ["HSE06 relaxation and search for lower states of the perfect supercell, in the DFT code (144 atoms): 24 s on one H200.", "HSE06 relaxation and search for lower states, in the DFT code, 2 runs (145 atoms): 29 to 30 s each on one H100.", "HSE06 relaxations and searches for lower states under strain of the perfect supercell, in the DFT code, 2 runs (144 atoms): 36 to 37 s each on one H100.", "HSE06 relaxations and searches for lower states under strain of the perfect supercell, in the DFT code, 3 runs (144 atoms): 38 to 68 s each on one H200.", "HSE06 relaxations and searches for lower states under strain, in the DFT code, 2 runs (145 atoms): 156 to 159 s each on one H100.", "DD-r²SCAN relaxation and search for lower states of the perfect supercell, in the DFT code (144 atoms): 47 s on one H200.", "DD-r²SCAN relaxation and search for lower states, in the DFT code, 2 runs (145 atoms): 39 to 54 s each on one H100.", "r²SCAN relaxation and search for lower states of the perfect supercell, in the DFT code (144 atoms): 97 s on 8 vCPUs (AMD EPYC).", "r²SCAN relaxation and search for lower states, in the DFT code, 2 runs (145 atoms): 160 to 229 s each on 8 vCPUs (AMD EPYC 9755)."]}